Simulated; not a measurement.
{"reaction": "Pt(CO)3(OH2) → Pt(CO)2(OH2) + CO", "what": "Loss of CO from aquatricarbonylplatinum as a neutral molecule, in the gas", "ligands": {"CO": "carbonyl", "OH2": "aqua"}, "about": "Each species is calculated as one uncharged molecule in vacuum, in its lowest form found, whatever its form in a real solid, liquid or vapour. Molecules are chosen to fill series, and some have never been made.", "series": ["Loss of CO from Pt(CO)3Z (Z neutral) as a neutral molecule, in the gas"], "method": {"program": "The DFT code, in Gaussian basis sets, with all electrons and scalar relativity (X2C).", "structures": "Shapes, conformers and spins were searched with the learned potential OrbMol-v2. The lowest few of each spin were then relaxed in PBE0-D3(BJ), which also gave the harmonic vibrations. That used x2c-TZVPPall on C and H, and the energies' basis on other atoms."}, "no_result": "No intact minimum of Pt(CO)3(OH2) was found: in PBE0-D3(BJ) it rearranged as it relaxed, with 1 O–Pt bond broken.", "run_times": ["search over shapes, conformers and spins, with the learned potential OrbMol-v2, 3 runs (2 to 10 atoms): 11 to 45 s each on 4 vCPUs (AMD EPYC, Intel Xeon).", "PBE0-D3(BJ) relaxations and vibrations, in the DFT code (10 atoms): 121 s on 8 vCPUs (AMD EPYC).", "PBE0-D3(BJ) relaxations and vibrations, in the DFT code, 2 runs (2 to 8 atoms): 6 to 653 s each on 4 vCPUs (AMD EPYC).", "single points in four functionals, with PBE0's charges and bond orders, in the DFT code, 2 runs (2 to 8 atoms): 9 to 106 s each on 4 vCPUs (AMD EPYC)."]}